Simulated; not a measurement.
{"formula": "Ti10VSb5", "space_group": "I422", "property": "altermagnetism and spin splitting", "method": {"name": "r²SCAN", "program": "dft", "known_error": "Its classing of a given order agreed with a second analysis for all 137 antiferromagnets in our tests, so it is as sure as the calculated order and structure."}, "notes": ["The values leave out spin–orbit coupling.", "The remaining notes are on the crystal's structure and ground state.", "r²SCAN can give a metal moments that are too large, or that the real one lacks, and can choose the wrong order."], "values": {"is_altermagnet": false, "largest_spin_moment_within_a_sphere_μB": 1.15}, "structure": {"cell": {"a": 10.499, "c": 5.284}, "sites": [["Ti", "4c", 0, 0.5, 0], ["Ti", "16k", 0.076, 0.2188, 0.2347], ["V", "2a", 0, 0, 0], ["Sb", "2b", 0, 0, 0.5], ["Sb", "8j", 0.1629, 0.6629, 0.25]], "relaxed_in": "r²SCAN", "starting_structure": "a guess, made by putting other elements into another crystal's structure, and relaxing or resizing it with learned potentials"}, "ground_state": {"method": "r²SCAN", "program": "dft", "energy_above_hull_meV_per_atom": 3, "magnetic_order": "antiferromagnetic"}, "notes_on_the_results": {"notes": ["In the calculated order, spins are opposed in all of the V–V pairs at 5.28 Å. The real crystal's pattern can be another.", "It isn't an altermagnet, since a translation takes one spin's atoms to the other's, which makes the two spins' bands the same at every k-point. None of the orders that were searched is one."]}}